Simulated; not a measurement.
{"series": "Adsorption of BCl3 on rutile SnO₂(110)", "what_changes": "how the surface is ended", "about": "These values are gathered from the members' own records, and the series may have further members that aren't given here. A pair of members is compared in the methods that have both. The methods disagree on it if two put it in opposite orders, each by more than any stated margin, and it's otherwise too close to tell if one is within that margin. Signs are counted likewise. A percentage is null where the mean size is within the margin. Agreement between methods doesn't show that they're right.", "quantities": [{"quantity": "adsorption energy, in eV", "methods_and_checks": ["Plane-wave PAW DFT, with one adsorbate in a periodic slab's cell. A learned potential proposed the poses, r²SCAN+rVV10 relaxed the best, and the other functionals took its lowest structure, which they relaxed again on metals and left as it was elsewhere, so another form may be lower in them. Each value is for the lowest structure found in which the adsorbate stays whole, counted from the clean slab and the free adsorbate, and is negative for binding. A member that reacted in every start, or in effect in its lowest structure, is missing. Reactions weren't searched for and no barrier was calculated, so a member with no remark on a lower product may be only metastable too. Members can also differ in their cell, as each one's coverage shows, and unlike surfaces in their slab's thickness and in how fully they're ended."], "members": [{"member": "bare rutile SnO₂(110)", "note": "0.8 per nm²; B bonded to the surface's O at 1.50 Å; the search also met a lower product of a reaction, at -3.21 eV in r²SCAN+rVV10; its class is unchecked against measurements", "r²SCAN+rVV10": -1.1, "rev-vdW-DF2": -0.79, "RPBE-D3": -0.49, "HSE06-D3": -1.19, "ωB97M-V": -1.2}, {"member": "fluorinated rutile SnO₂(110), with 4.7 terminal F and 4.7 bridging F per nm²", "note": "0.8 per nm²; no bond to the surface; the search also met a lower product of a reaction, at -1.23 eV in r²SCAN+rVV10; its class is unchecked against measurements", "r²SCAN+rVV10": -0.42, "rev-vdW-DF2": -0.31, "RPBE-D3": -0.28, "HSE06-D3": -0.44, "ωB97M-V": -0.43}, {"member": "hydroxylated rutile SnO₂(110), with 4.7 terminal OH and 4.7 bridging OH per nm²", "note": "0.8 per nm²; B bonded to the surface's O at 1.47 Å, hydrogen-bonded; its class is unchecked against measurements", "r²SCAN+rVV10": -1.31, "rev-vdW-DF2": -1.11, "RPBE-D3": -0.93, "HSE06-D3": -1.45, "ωB97M-V": -1.37}], "agreement": {"margin": 0.05, "all methods": {"on_each_member's_sign": {"agree": 3, "disagree": 0}, "on_each_pair's_order": {"agree": 3, "disagree": 0}}, "rev-vdW-DF2 against r²SCAN+rVV10": {"on_each_member's_sign": {"agree": 3, "disagree": 0}, "on_each_pair's_order": {"agree": 3, "disagree": 0}, "mean_difference": 0.207, "mean_absolute_difference_as_percent_of_the_mean_size": 21.9, "mean_absolute_difference_in_changes_between_members_as_percent_of_their_mean_size": 22.5}, "RPBE-D3 against r²SCAN+rVV10": {"on_each_member's_sign": {"agree": 3, "disagree": 0}, "on_each_pair's_order": {"agree": 3, "disagree": 0}, "mean_difference": 0.377, "mean_absolute_difference_as_percent_of_the_mean_size": 39.9, "mean_absolute_difference_in_changes_between_members_as_percent_of_their_mean_size": 52.8}, "HSE06-D3 against r²SCAN+rVV10": {"on_each_member's_sign": {"agree": 3, "disagree": 0}, "on_each_pair's_order": {"agree": 3, "disagree": 0}, "mean_difference": -0.0833, "mean_absolute_difference_as_percent_of_the_mean_size": 8.8, "mean_absolute_difference_in_changes_between_members_as_percent_of_their_mean_size": 13.5}, "ωB97M-V against r²SCAN+rVV10": {"on_each_member's_sign": {"agree": 3, "disagree": 0}, "on_each_pair's_order": {"agree": 3, "disagree": 0}, "mean_difference": -0.0567, "mean_absolute_difference_as_percent_of_the_mean_size": 6.0, "mean_absolute_difference_in_changes_between_members_as_percent_of_their_mean_size": 10.1}}}]}